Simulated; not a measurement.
{"formula": "La2Ni3InSi4", "space_group": "P-4m2", "property": "orbital make-up of the electronic states", "method": {"name": "r²SCAN, with Löwdin's projections of the states", "program": "our DFT code", "known_error": "In our tests on 61 crystals, our DFT code and VASP agreed within 0.05 eV on a centre and 1 point on a share nine times in ten, but another choice of orbitals often changes a share by 10 to 60% of itself, and typically moves a centre by 0.1 eV, or by 0.3 for an early metal's d and 0.7 for a metal's p."}, "notes": ["Our DFT code projects the states on free atoms' orbitals, made orthogonal by Löwdin's method, and our own script averages over energy, so counts and shares are approximate.", "A shell's centre is the mean energy of the middle 80% of its filled states, over all its element's atoms, and its marks are the means around their 10% and 90% points. Its count includes its share of the bonds, so a formally empty shell has one too.", "Energies are from the Fermi level, and states are counted down to −12 eV, or −17 for La 5d, In 5s, In 5p and Si 3p. A shell may have gaps between its marks, so its centre is a mean and needn't be a level. Weight in a distant band can pull a mark far out, and the centre too.", "Densities of states are of both spins, and are converged to about 5%, except beside narrow peaks and in dips. Those at the Fermi level are averaged over about 0.1 eV, so beside a steep edge they take in its tail.", "The rest of the states lies in shells that aren't named, such as most elements' outer s, or in no orbital, as between the atoms. Most metals' empty p shells aren't projected on, so their neighbours' counts and shares take in part of that weight.", "The d shell of La is wide enough to take in part of the neighbours' states, so its weight in the filled states and at the Fermi level can be too high.", "The f shell of La is empty in the free atom, so its count is mixed in from other states, and its weight in the filled states and at the Fermi level depends much on the projection.", "These states are calculated without spin–orbit coupling, which would split In 5p."], "structure": {"cell": {"a": 4.144, "c": 10.112}, "sites": [["La", "2g", 0, 0.5, 0.2666], ["Ni", "1a", 0, 0, 0], ["Ni", "2g", 0, 0.5, 0.6113], ["In", "1b", 0.5, 0.5, 0], ["Si", "1c", 0.5, 0.5, 0.5], ["Si", "1d", 0, 0, 0.5], ["Si", "2g", 0, 0.5, 0.8441]], "relaxed_in": "r²SCAN", "starting_structure": "a guess, made by putting other elements into a known structure and scaling its cell"}, "values": {"filled_shells": {"La 5d": {"electrons_per_atom": 2.4, "centre_eV": -2.94, "lower_mark_eV": -8.1, "upper_mark_eV": -0.5}, "La 4f": {"electrons_per_atom": 0.2, "centre_eV": -1.97, "lower_mark_eV": -5.4, "upper_mark_eV": -0.3}, "Ni 3d": {"electrons_per_atom": 8.9, "centre_eV": -2.14, "lower_mark_eV": -3.6, "upper_mark_eV": -1.0}, "In 5s": {"electrons_per_atom": 0.9, "centre_eV": -7.27, "lower_mark_eV": -10.1, "upper_mark_eV": -3.6}, "In 5p": {"electrons_per_atom": 2.2, "centre_eV": -4.46, "lower_mark_eV": -9.7, "upper_mark_eV": -1.2}, "Si 3p": {"electrons_per_atom": 2.9, "centre_eV": -3.34, "lower_mark_eV": -7.8, "upper_mark_eV": -0.9}}, "states_at_the_fermi_level_per_eV_per_atom": 0.36, "mean_states_per_eV_per_atom_in_ranges_from_the_fermi_level": {"−1.5 to 0 eV": 0.81, "−0.3 to 0 eV": 0.37, "0 to 0.3 eV": 0.35, "0 to 1.5 eV": 0.31}, "shares_at_the_fermi_level_percent": {"Ni 3d": 33, "Si 3p": 26, "La 5d": 23, "La 4f": 4, "In 5p": 3, "the rest": 10}, "states_at_the_fermi_level_per_eV_per_atom_of_its_element": {"La 5d": 0.42, "La 4f": 0.078, "Ni 3d": 0.4, "In 5s": 0.017, "In 5p": 0.12, "Si 3p": 0.23}}, "ground_state": {"method": "r²SCAN", "program": "our DFT code", "energy_above_hull_meV_per_atom": 57, "magnetic_order": "none"}, "notes_on_the_results": {"notes": ["Within 1.5 eV of the Fermi level the density of states, per eV and atom and averaged over about 0.1 eV, is highest (1.50) at −1.25 eV. Within 1.5 eV of the Fermi level it is lowest (0.22) at +0.95 eV."]}, "run_times": {"this_property": ["Our DFT code, r²SCAN single point with density of states (10 atoms, 324 k-points, 1,792-point k-mesh for the density of states): 30 s on 16 vCPUs (AMD EPYC)."]}}